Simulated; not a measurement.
{"material": "C222₁ Y₃TaO₇(010) on P4/nmm WO₃(001)", "family": "junctions of semiconductors and insulators", "design": {"substrate": "WO3", "film": "Y3TaO7", "fit": 1}, "method": "One abrupt interface between two stoichiometric slabs in vacuum, at 0 K, with the film strained to the substrate. Indices are on the axes of each space group's standard setting. Each crystal was relaxed beforehand in r²SCAN+rVV10 in VASP. The learned potential PET-MAD ranked its faces and endings, and with D3 chose the arrangement, and but for magnetic metals and some other magnets set the film's thinning and inner displacements and each slab's far face, which DFT holds as they are. r²SCAN+rVV10 in our DFT code (PAW, 480 eV, dipole correction) relaxed up to 6 Å on each side of the interface, and the same atoms of each slab alone, for up to three pairs of endings. The values are those of the pair with the highest work of separation less the cost of its two cuts, which is the potential's less what the bare slabs gain in DFT. Band edges are those of the unstrained bulk crystals in HSE06, plus any spin–orbit shift from r²SCAN in VASP, lined up by the atoms' potentials in each slab's middle, and followed to the interface along any field there.", "check_against_measurements": {"summary": "The valence offsets were compared with published measurements on 103 pairs, whatever face was measured, and the conduction offsets on 40, many of them derived from measured gaps. They were 0.91 and 0.93 eV off (root mean square). Half of the valence offsets were within 0.38 eV, but 19 missed by over 1 eV, and the worst by 3.9 eV. Sorted afterwards, those with a face that is said to be made neutral by a partly filled plane, or with a warning of a field, did no better than predicting no change, and those with a gap of over 6 eV were about 1.2 eV off. The work and the dipole are unchecked. About a fifth of the library was added after this comparison: most of its magnets, ordered alloys and semimetals, every crystal of over 24 atoms, and those with Pr, Nd or a noble gas.", "properties": {"valence offset": {"bar": "missed, with a mean error in a change of 0.92 eV, against a bar of 0.35 and 1.76 for predicting no change", "least_change_taken_as_resolved": "0.95 eV"}, "conduction offset": {"bar": "missed, with a mean error in a change of 0.70 eV, against a bar of 0.35 and 1.42 for predicting no change", "least_change_taken_as_resolved": "0.95 eV"}}}, "warnings": ["Nothing tests how far the two crystals would react in time, or whether this interface could be grown. Other faces, endings or oxygen contents can give very different values."], "caution": "Some of these results are doubtful; see the notes after them.", "substrate": {"formula": "WO3", "space_group": "P4/nmm", "lattice_lengths_A": [5.302, 5.302, 3.92], "face": "(001)", "cells_in_the_ending": 1, "outer_planes_before_relaxing": "O, WO₄ at 2.0 Å, W at 2.3 Å (the cut goes through a plane of O₂, and leaves it partly filled, with O)", "on_the_relaxed_bare_face": "each element's outermost atom lies at a depth of 0.0 Å for O and 1.7 Å for W", "hse06_gap_eV": 1.66, "r2scan_rvv10_gap_without_spin_orbit_coupling_eV": 0.94, "spin_orbit_coupling_included": true, "bare_ionisation_energy_eV": 8.52, "bare_electron_affinity_eV": 6.85}, "film": {"formula": "Y3TaO7", "space_group": "C222_1", "lattice_lengths_A": [7.451, 10.467, 7.424], "face": "(010)", "cells_in_the_ending": 1, "outer_planes_before_relaxing": "O, Y₂ at 1.3 Å, O₅ at 2.5 Å (the cut goes through a plane of O₆, and leaves it partly filled, with O)", "on_the_relaxed_bare_face": "each element's outermost atom lies at a depth of 0.0 Å for O, 1.3 Å for Y and 3.4 Å for Ta", "note": "The lattice lengths are the unstrained crystal's, and the bare levels the strained film's.", "hse06_gap_eV": 5.07, "r2scan_rvv10_gap_without_spin_orbit_coupling_eV": 4.06, "spin_orbit_coupling_included": true, "bare_ionisation_energy_eV": 7.05, "bare_electron_affinity_eV": 1.98}, "fit": "1 cell of Y₃TaO₇(010) on 2 of WO₃(001), with [100] along [110], in 56.2 Å² and 184 atoms; the film is strained by +1.0% and +0.6% in the plane and −0.5% along its normal", "values": {"valence_offset_eV": 0.84, "conduction_offset_eV": 4.25, "work_of_separation_J_per_m2": 1.08, "shortest_distance_across_A": 1.99, "interface_dipole_eV": -0.62, "alignment": "staggered (type II), with the lower conduction edge in WO₃ and the higher valence edge in Y₃TaO₇"}, "standard_errors": {}, "definitions": {"valence_offset_eV": "The film's valence edge less the substrate's.", "conduction_offset_eV": "The film's conduction edge less the substrate's.", "work_of_separation_J_per_m2": "The energy to part the interface into two relaxed slabs, with the film still strained.", "shortest_distance_across_A": "The shortest distance between an atom of the substrate and one of the film.", "interface_dipole_eV": "How far joining raises the film's levels against the substrate's, from where a common vacuum level puts them."}, "search": ["the learned potential PET-MAD, with D3's dispersion, relaxed 32 placings, and has a work of separation of 1.14 J/m² for this one", "WO₃ ends, before relaxing and in one cell of its face, in O, WO₄ at 2.0 Å, W at 2.3 Å (the cut goes through a plane of O₂, and leaves it partly filled, with O)", "Y₃TaO₇ ends, before relaxing and in one cell of its face, in O, Y₂ at 1.3 Å, O₅ at 2.5 Å (the cut goes through a plane of O₆, and leaves it partly filled, with O)", "Y₃TaO₇ is chiral, and the search may have laid it in either hand"], "other_endings": [], "bonding": "shortest distance across 1.99 Å (O–W, the film's atom first); contacts within 1.17 times their covalent radii and 0.7 Å of both atoms' shortest: O–W 1.8 per nm² at 1.99 Å, Y–O 3.6 per nm² at 2.38–2.41 Å", "structure": {"cell_A": [[5.302, 5.302, 0.0], [-5.302, 5.302, 0.0], [0.0, 0.0, 60.48]], "symbols": "O W O O O O W O O W O O O O W O O W O O O O W O O W O O O O W O O W O O O O W O O W O O O O W O O W O O O O W O O W O O O O W O O W O O O O W O O W O O O O W O O W O O O O W O O W O O O O W O O Y Y O O O O O O Y Y Ta Ta O O O O O O O Y Y Y Y O O O O O O O Y Y Ta Ta O O O O O O O Y Y Y Y O O O O O O O Y Y Ta Ta O O O O O O O Y Y Y Y O O O O O O O Y Y Ta Ta O O O O O O Y Y O", "substrate_atoms": 96, "positions_from_the_learned_potential_A": [[-0.0, 2.65, 7.06], [0.01, 2.65, 8.75], [-1.35, 6.6, 9.03], [-3.95, 6.6, 9.02], [1.35, 4.01, 9.01], [3.94, 4.0, 9.01], [-2.65, 5.3, 9.44], [-0.0, 2.66, 11.07], [-2.65, 5.3, 11.16], [0.0, 2.65, 12.83], [-1.33, 6.63, 13.08], [1.33, 1.33, 13.08], [1.33, 3.98, 13.08], [3.98, 3.98, 13.08], [-2.65, 5.3, 13.34], [0.0, 2.65, 14.99], [-2.65, 5.3, 15.09], [0.0, 2.65, 16.75], [-1.33, 6.63, 17.0], [1.33, 1.33, 17.0], [1.33, 3.98, 17.0], [3.98, 3.98, 17.0], [-2.65, 5.3, 17.26], [0.0, 2.65, 18.91], [-2.65, 5.3, 19.01], [0.0, 2.65, 20.67], [-1.33, 6.63, 20.92], [1.33, 1.33, 20.92], [1.33, 3.98, 20.92], [3.98, 3.98, 20.92], [-2.65, 5.3, 21.18], [0.0, 2.65, 22.83], [-2.65, 5.3, 22.93], [0.0, 2.65, 24.59], [-1.33, 6.63, 24.84], [1.33, 1.33, 24.84], [1.33, 3.98, 24.84], [3.98, 3.98, 24.84], [-2.66, 5.3, 25.03], [0.01, 2.58, 26.74], [-2.68, 5.28, 26.83], [0.1, 2.53, 28.46], [-1.07, 6.48, 28.67], [-3.72, 6.84, 28.73], [1.1, 4.09, 28.98], [3.81, 3.91, 28.81], [-2.39, 5.31, 28.81], [-2.5, 5.37, 30.63], [-0.0, 7.95, 7.06], [0.01, 7.96, 8.75], [3.95, 6.6, 9.03], [1.35, 6.6, 9.02], [-3.96, 4.01, 9.01], [-1.36, 4.0, 9.01], [2.66, 5.3, 9.44], [-0.0, 7.96, 11.07], [2.65, 5.3, 11.16], [0.0, 7.95, 12.83], [-1.33, 1.33, 13.08], [1.33, 6.63, 13.08], [1.33, 9.28, 13.08], [-1.33, 3.98, 13.08], [2.65, 5.3, 13.34], [0.0, 7.95, 14.99], [2.65, 5.3, 15.09], [0.0, 7.95, 16.75], [-1.33, 1.33, 17.0], [1.33, 6.63, 17.0], [1.33, 9.28, 17.0], [-1.33, 3.98, 17.0], [2.65, 5.3, 17.26], [0.0, 7.95, 18.91], [2.65, 5.3, 19.01], [0.0, 7.95, 20.67], [-1.33, 1.33, 20.92], [1.33, 6.63, 20.92], [1.33, 9.28, 20.92], [-1.33, 3.98, 20.92], [2.65, 5.3, 21.18], [0.0, 7.95, 22.83], [2.65, 5.3, 22.93], [0.0, 7.95, 24.59], [-1.33, 1.33, 24.84], [1.33, 6.63, 24.84], [1.33, 9.28, 24.84], [-1.33, 3.98, 24.84], [2.65, 5.3, 25.16], [0.06, 8.06, 26.87], [2.65, 5.31, 26.9], [0.02, 8.2, 28.64], [-1.06, 1.24, 29.0], [1.54, 6.84, 28.83], [-4.08, 4.25, 28.94], [-1.42, 3.79, 28.72], [2.52, 5.37, 29.19], [2.57, 5.38, 30.89], [0.03, 2.79, 53.42], [-1.15, 1.68, 52.14], [1.21, 3.91, 52.15], [2.68, 5.44, 51.41], [-2.52, 3.12, 51.11], [-2.72, 7.77, 51.11], [-5.01, 5.58, 51.15], [-0.23, 5.31, 51.15], [0.03, 2.79, 50.51], [4.09, 4.37, 49.89], [1.27, 6.52, 49.89], [1.41, 1.45, 49.97], [-1.35, 4.13, 49.97], [-2.62, 5.45, 49.24], [-0.08, 5.09, 48.6], [0.15, 0.51, 48.6], [2.05, 2.58, 48.5], [-1.98, 3.02, 48.5], [0.03, 8.1, 48.81], [2.68, 5.45, 48.54], [-1.42, 6.7, 47.52], [-3.82, 4.19, 47.51], [1.38, 4.22, 47.15], [-1.31, 1.37, 47.14], [-2.62, 5.44, 46.16], [0.03, 2.79, 46.05], [0.16, 6.0, 46.03], [-0.1, 10.19, 46.03], [-2.24, 8.21, 46.0], [2.3, 7.98, 46.0], [2.68, 5.45, 45.4], [1.51, 1.62, 44.71], [-1.45, 3.97, 44.71], [4.02, 4.12, 44.71], [1.35, 6.76, 44.71], [0.03, 8.1, 44.02], [2.57, 7.73, 43.43], [2.79, 3.16, 43.42], [4.74, 5.29, 43.36], [0.63, 5.6, 43.36], [-2.62, 5.45, 43.36], [0.03, 2.79, 43.26], [1.23, 9.37, 42.29], [-1.17, 6.83, 42.28], [-1.25, 1.6, 41.92], [1.31, 3.99, 41.92], [0.03, 8.1, 40.95], [2.68, 5.45, 40.84], [-2.49, 3.35, 40.82], [-2.75, 7.54, 40.82], [-4.89, 5.56, 40.79], [-0.35, 5.33, 40.79], [0.03, 2.8, 40.19], [4.16, 4.27, 39.5], [1.2, 6.62, 39.5], [1.37, 1.47, 39.5], [-1.31, 4.11, 39.5], [-2.62, 5.44, 38.81], [-0.08, 5.08, 38.22], [0.14, 0.51, 38.22], [2.09, 2.64, 38.15], [-2.03, 2.94, 38.15], [0.03, 8.1, 38.15], [2.68, 5.44, 38.05], [-1.37, 6.75, 37.07], [-3.87, 4.13, 37.03], [1.42, 4.27, 36.66], [3.94, 6.63, 36.66], [-2.57, 5.42, 35.81], [0.02, 2.8, 35.47], [0.29, 6.12, 35.71], [-0.12, 10.21, 35.56], [-2.23, 8.23, 35.63], [2.3, 7.95, 35.58], [2.68, 5.43, 34.87], [-3.66, 6.85, 34.48], [-1.6, 3.99, 34.36], [4.01, 4.17, 34.11], [1.33, 6.7, 34.16], [0.02, 8.07, 33.6], [2.5, 7.85, 33.0], [2.8, 2.98, 33.06], [4.92, 5.24, 32.87], [0.25, 5.5, 33.12], [-2.74, 5.41, 33.13], [-4.06, 4.06, 31.87], [-1.26, 6.74, 32.03], [-0.03, 7.94, 30.65]], "relaxed_positions_A": [[-0.0, 2.65, 7.06], [0.01, 2.65, 8.75], [-1.35, 6.6, 9.03], [-3.95, 6.6, 9.02], [1.35, 4.01, 9.01], [3.94, 4.0, 9.01], [-2.65, 5.3, 9.44], [-0.0, 2.66, 11.07], [-2.65, 5.3, 11.16], [0.0, 2.65, 12.83], [-1.33, 6.63, 13.08], [1.33, 1.33, 13.08], [1.33, 3.98, 13.08], [3.98, 3.98, 13.08], [-2.65, 5.3, 13.34], [0.0, 2.65, 14.99], [-2.65, 5.3, 15.09], [0.0, 2.65, 16.75], [-1.33, 6.63, 17.0], [1.33, 1.33, 17.0], [1.33, 3.98, 17.0], [3.98, 3.98, 17.0], [-2.65, 5.3, 17.26], [0.0, 2.65, 18.91], [-2.65, 5.3, 19.01], [0.0, 2.65, 20.67], [-1.33, 6.63, 20.92], [1.33, 1.33, 20.92], [1.33, 3.98, 20.92], [3.98, 3.98, 20.92], [-2.65, 5.3, 21.18], [0.0, 2.65, 22.83], [-2.65, 5.3, 22.93], [0.0, 2.65, 24.59], [-1.33, 6.63, 24.84], [1.33, 1.33, 24.84], [1.33, 3.98, 24.84], [3.98, 3.98, 24.84], [-2.65, 5.3, 25.06], [0.0, 2.63, 26.73], [-2.65, 5.29, 26.83], [0.11, 2.55, 28.45], [-1.08, 6.46, 28.71], [-3.72, 6.86, 28.7], [1.1, 4.11, 28.95], [3.79, 3.89, 28.78], [-2.43, 5.29, 28.87], [-2.6, 5.4, 30.65], [-0.0, 7.95, 7.06], [0.01, 7.96, 8.75], [3.95, 6.6, 9.03], [1.35, 6.6, 9.02], [-3.96, 4.01, 9.01], [-1.36, 4.0, 9.01], [2.66, 5.3, 9.44], [-0.0, 7.96, 11.07], [2.65, 5.3, 11.16], [0.0, 7.95, 12.83], [-1.33, 1.33, 13.08], [1.33, 6.63, 13.08], [1.33, 9.28, 13.08], [-1.33, 3.98, 13.08], [2.65, 5.3, 13.34], [0.0, 7.95, 14.99], [2.65, 5.3, 15.09], [0.0, 7.95, 16.75], [-1.33, 1.33, 17.0], [1.33, 6.63, 17.0], [1.33, 9.28, 17.0], [-1.33, 3.98, 17.0], [2.65, 5.3, 17.26], [0.0, 7.95, 18.91], [2.65, 5.3, 19.01], [0.0, 7.95, 20.67], [-1.33, 1.33, 20.92], [1.33, 6.63, 20.92], [1.33, 9.28, 20.92], [-1.33, 3.98, 20.92], [2.65, 5.3, 21.18], [0.0, 7.95, 22.83], [2.65, 5.3, 22.93], [0.0, 7.95, 24.59], [-1.33, 1.33, 24.84], [1.33, 6.63, 24.84], [1.33, 9.28, 24.84], [-1.33, 3.98, 24.84], [2.65, 5.3, 25.13], [0.02, 8.02, 26.84], [2.65, 5.31, 26.86], [0.01, 8.17, 28.64], [-1.07, 1.22, 28.94], [1.54, 6.85, 28.78], [-4.1, 4.26, 28.8], [-1.44, 3.77, 28.8], [2.54, 5.38, 29.15], [2.58, 5.39, 30.84], [0.02, 2.79, 53.44], [-1.16, 1.67, 52.16], [1.21, 3.9, 52.17], [2.67, 5.44, 51.43], [-2.53, 3.12, 51.13], [-2.72, 7.76, 51.13], [-5.01, 5.57, 51.17], [-0.24, 5.3, 51.17], [0.02, 2.79, 50.53], [4.08, 4.36, 49.91], [1.26, 6.51, 49.91], [1.41, 1.45, 49.99], [-1.36, 4.13, 50.0], [-2.62, 5.44, 49.26], [-0.09, 5.08, 48.62], [0.14, 0.5, 48.62], [2.05, 2.57, 48.52], [-1.99, 3.01, 48.52], [0.03, 8.09, 48.84], [2.68, 5.44, 48.56], [-1.43, 6.7, 47.54], [-3.82, 4.18, 47.54], [1.37, 4.21, 47.17], [-1.32, 1.37, 47.16], [-2.62, 5.44, 46.18], [0.02, 2.79, 46.07], [0.16, 5.99, 46.05], [-0.11, 10.19, 46.05], [-2.25, 8.2, 46.02], [2.29, 7.98, 46.02], [2.68, 5.44, 45.42], [1.5, 1.62, 44.73], [-1.45, 3.96, 44.73], [4.01, 4.12, 44.73], [1.34, 6.76, 44.73], [0.02, 8.09, 44.04], [2.57, 7.73, 43.45], [2.78, 3.15, 43.45], [4.73, 5.29, 43.38], [0.62, 5.59, 43.38], [-2.63, 5.44, 43.38], [0.03, 2.79, 43.28], [1.22, 9.36, 42.31], [-1.18, 6.82, 42.3], [-1.25, 1.59, 41.94], [1.3, 3.98, 41.94], [0.03, 8.09, 40.97], [2.68, 5.44, 40.86], [-2.49, 3.34, 40.84], [-2.76, 7.54, 40.84], [-4.9, 5.55, 40.81], [-0.36, 5.33, 40.81], [0.03, 2.79, 40.21], [4.16, 4.27, 39.52], [1.2, 6.61, 39.52], [1.36, 1.47, 39.52], [-1.31, 4.11, 39.52], [-2.63, 5.44, 38.84], [-0.08, 5.08, 38.24], [0.13, 0.5, 38.24], [2.08, 2.64, 38.17], [-2.03, 2.94, 38.17], [0.02, 8.09, 38.17], [2.68, 5.44, 38.07], [-1.39, 6.74, 37.13], [-3.87, 4.13, 37.1], [1.41, 4.26, 36.71], [3.93, 6.62, 36.7], [-2.59, 5.42, 35.84], [0.02, 2.79, 35.5], [0.26, 6.1, 35.72], [-0.13, 10.18, 35.61], [-2.23, 8.22, 35.64], [2.28, 7.95, 35.62], [2.67, 5.42, 34.89], [-3.68, 6.84, 34.51], [-1.59, 4.0, 34.43], [3.99, 4.15, 34.17], [1.33, 6.71, 34.21], [0.01, 8.07, 33.6], [2.51, 7.85, 33.05], [2.79, 2.97, 33.09], [4.91, 5.24, 32.93], [0.26, 5.52, 33.12], [-2.71, 5.41, 33.16], [-4.07, 4.04, 32.0], [-1.26, 6.75, 32.07], [-0.02, 7.98, 30.61]], "largest_force_eV_per_A": 0.056}, "notes_on_the_results": {"warnings": ["The slab of WO₃ carries a field, by which its levels are put 0.12 eV lower at the interface than in its middle. The values are less sure for that.", "WO₃'s bare levels, and so the dipole, are those of its partly filled plane, and may be far from a real surface's. So may the line-up, where the crystals hardly bond.", "The slab of Y₃TaO₇ carries a field, by which its levels are put 0.13 eV higher at the interface than in its middle. The values are less sure for that.", "Y₃TaO₇'s bare levels, and so the dipole, are those of its partly filled plane, and may be far from a real surface's. So may the line-up, where the crystals hardly bond."]}, "run_times": ["structure search with the learned potential PET-MAD and D3 (184 atoms): 574 s on 16 vCPUs (AMD EPYC).", "r²SCAN+rVV10 potentials and edges of a bulk crystal in our DFT code, 2 runs (8 to 22 atoms): 8 to 15 s each on 16 vCPUs (AMD EPYC, Intel Xeon).", "HSE06 band edges of a bulk crystal in our DFT code (8 atoms): 5 s on 16 vCPUs (AMD EPYC).", "HSE06 band edges of a bulk crystal in our DFT code (22 atoms): 13 s on 60 vCPUs (AMD EPYC).", "r²SCAN+rVV10 relaxation of a slab in our DFT code, 3 runs (88 to 184 atoms): 42 to 407 s each on 16 vCPUs (AMD EPYC).", "r²SCAN+rVV10 single point of a slab in our DFT code, 3 runs (88 to 184 atoms): 97 to 369 s each on 16 vCPUs (AMD EPYC, Intel Xeon)."]}